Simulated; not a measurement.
{"formula": "Zr2Co3Cu4", "space_group": "Fmmm", "property": "magnetic ground state among collinear orders", "method": {"name": "r²SCAN", "program": "dft", "known_error": "On metals of V to Ni other than oxides and halides in our tests, it told rightly whether a magnet has a net moment or is an antiferromagnet in 82 of 96, made strong magnets' net moments 14% too large on average, and gave moments to 13 of 22 that have no magnetic order. Its competing phases and elements may have used any of our builds. Put on one zero, their energies agreed within 0.13 meV per atom in nine of ten, but about one magnetic run in fifty ended in another state."}, "notes": ["The moments are spins alone, and a site's is that within a sphere whose radius is about 0.4 of its atom's shortest bond.", "A label such as Co1 counts that element's sites, in the structure's order.", "Moments that are too large can reverse the polarisation's sign, as they do in iron.", "In our tests r²SCAN made most magnetic metals' net moments too large, a few by over half. A weak moment can be several times too large, and even a large one may not be real."], "caution": "Some of these results are doubtful; see the notes after them.", "structure": {"cell": {"a": 4.674, "b": 8.236, "c": 12.566}, "sites": [["Zr", "8i", 0, 0, 0.3741], ["Co", "4a", 0, 0, 0], ["Co", "8e", 0.25, 0.25, 0], ["Cu", "16m", 0, 0.1627, 0.1739]], "relaxed_in": "r²SCAN", "starting_structure": "a guess, made by putting other elements into another crystal's structure, and relaxing or resizing it with learned potentials"}, "values": {"magnetic_order": "ferromagnetic", "kind_of_order_is_decided_in_this_method": true, "net_moment_μB_per_formula_unit": 3.62, "magnetisation_T": 0.35, "site_moments_μB": {"Zr": -0.17, "Co1": 1.54, "Co2": 1.57}, "spin_polarisation_at_fermi_level_percent": -2, "list_of_orders": [{"order": "parallel spins", "energy_meV_per_magnetic_atom": 0}, {"order": "spins opposed in none of the Co2–Co2 pairs at 2.34 Å, none of the Co1–Co2 pairs at 2.37 Å and all of the Co2–Co2 pairs at 6.28 Å", "energy_meV_per_magnetic_atom": 9.7}, {"order": "spins opposed in none of the Co2–Co2 pairs at 2.34 Å, half of the Co1–Co2 pairs at 2.37 Å and none of the Co2–Co2 pairs at 6.28 Å", "energy_meV_per_magnetic_atom": 78}, {"order": "spins opposed in all of the Co2–Co2 pairs at 2.34 Å, half of the Co1–Co2 pairs at 2.37 Å and all of the Co2–Co2 pairs at 6.28 Å", "energy_meV_per_magnetic_atom": 185}]}, "ground_state": {"method": "r²SCAN", "program": "dft", "energy_above_hull_meV_per_atom": 0}, "notes_on_the_results": {"notes": ["By their coarse meshes of k-points, the list's energies can be several meV off.", "The polarisation is averaged over about 0.1 eV, and is negative since it favours the minority spin.", "This is the lowest state found from 12 collinear starts. The list's distances and energies, per Co, are from rougher runs with fewer k-points, on the structure relaxed from parallel spins. With the two compared states relaxed and with the full k-points, the best other state lies 9.8 meV per Co higher. The list leaves out further states, from +89 up."]}}